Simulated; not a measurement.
{"formula": "CsTlSeO3", "space_group": "P-3m1", "property": "orbital make-up of the electronic states", "method": {"name": "r²SCAN, with Löwdin's projections of the states", "program": "our DFT code", "known_error": "In our tests on 61 crystals, our DFT code and VASP agreed within 0.05 eV on a centre and 1 point on a share nine times in ten, but another choice of orbitals often changes a share by 10 to 60% of itself, and typically moves a centre by 0.1 eV, or by 0.3 for an early metal's d and 0.7 for a metal's p."}, "notes": ["Our DFT code projects the states on free atoms' orbitals, made orthogonal by Löwdin's method, and our own script averages over energy, so counts and shares are approximate.", "A shell's centre is the mean energy of the middle 80% of its filled states, over all its element's atoms, and its marks are the means around their 10% and 90% points. Its count includes its share of the bonds, so a formally empty shell has one too.", "What a shell has below the lowest energy that is counted, as in the 2s bands of N, O and F, is left out, so its count can be short.", "Energies are from the valence-band top, and states are counted down to −12 eV, or −17 for Cs 5p and Tl 6s. A shell may have gaps between its marks, so its centre is a mean and needn't be a level. Weight in a distant band can pull a mark far out, and the centre too.", "The shares of the highest filled and the lowest empty state are means over any states that are degenerate with them. Those within 0.3 eV can differ, since a flatter band nearby can outweigh that state.", "The rest of the states lies in shells that aren't named, such as most elements' outer s, or in no orbital, as between the atoms. Most metals' empty p shells aren't projected on, so their neighbours' counts and shares take in part of that weight.", "The empty d shell of Cs isn't projected on, so the other atoms' shares take in part of that weight.", "These states are calculated without spin–orbit coupling, which would split Cs 5p, Se 4p and Tl 6p.", "The remaining notes are on the crystal's structure and ground state.", "The gap in r²SCAN is typically 20 to 30% too narrow, by our tests.", "With spin–orbit coupling a gap in r²SCAN is usually too narrow, so it needn't be nearer the real one than the gap without."], "values": {"filled_shells": {"Cs 5p": {"electrons_per_atom": 5.9, "centre_eV": -7.35, "lower_mark_eV": -7.6, "upper_mark_eV": -6.6}, "Tl 6s": {"electrons_per_atom": 1.9, "centre_eV": -3.36, "lower_mark_eV": -6.0, "upper_mark_eV": -0.7}, "Tl 6p": {"electrons_per_atom": 0.6, "centre_eV": -3.79, "lower_mark_eV": -7.9, "upper_mark_eV": -1.0}, "Se 4p": {"electrons_per_atom": 2.2, "centre_eV": -4.89, "lower_mark_eV": -6.8, "upper_mark_eV": -1.6}, "O 2p": {"electrons_per_atom": 4.9, "centre_eV": -2.57, "lower_mark_eV": -6.0, "upper_mark_eV": -0.9}}, "shares_within_0.3_eV_of_the_valence_band_top_percent": {"O 2p": 57, "Tl 6s": 17, "Se 4p": 12, "Tl 6p": 3, "the rest": 11}, "shares_within_0.3_eV_of_the_conduction_band_bottom_percent": {"Tl 6p": 52, "Se 4p": 20, "O 2p": 7, "the rest": 21}, "shares_of_the_highest_filled_state_percent": {"O 2p": 57, "Tl 6s": 16, "Se 4p": 15, "Tl 6p": 2, "the rest": 10}, "shares_of_the_lowest_empty_state_percent": {"Tl 6p": 65, "Se 4p": 13, "O 2p": 2, "the rest": 20}}, "structure": {"cell": {"a": 6.397, "c": 7.539}, "sites": [["Cs", "2d", "1/3", "2/3", 0.1572], ["Tl", "1a", 0, 0, 0], ["Tl", "1b", 0, 0, 0.5], ["Se", "2d", "1/3", "2/3", 0.6685], ["O", "6i", 0.1941, 0.8059, 0.764]], "relaxed_in": "r²SCAN", "starting_structure": "a guess, made by putting other elements into another crystal's structure, and relaxing or resizing it with learned potentials"}, "ground_state": {"method": "r²SCAN", "program": "our DFT code", "energy_above_hull_meV_per_atom": 6, "magnetic_order": "none"}, "notes_on_the_results": {"notes": ["The highest energy at which Cs 5p holds most of the states is −7.13 eV, and the next band begins 0.85 eV above that."]}, "run_times": {"this_property": ["Our DFT code, r²SCAN single point with density of states (12 atoms, 100 k-points, 800-point k-mesh for the density of states): 23 s on 16 vCPUs (Intel Xeon)."]}}